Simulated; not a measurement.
{"property": "ideal tensile strength", "host": "Al3Sc", "host_structure": "L1₂", "load": "tension along [1 1 1]", "hydrostatic_pressure_GPa": 4, "series": ["The ideal strength of L1₂ Al3Sc in tension along [1 1 1], by pressure"], "definition": "The crystal is stretched along [1 1 1], which is z, with its atoms and the other five stresses relaxed. The x axis is along [1 -1 0]. The pressure, which is negative in tension, is applied first and kept. Strains are from that state, and stresses are beyond it. The ideal strength is the first peak of the true stress against the engineering strain, along a path that keeps the cell's periodicity and the symmetry that the load leaves. It is an upper bound for a crystal with no defects, and real ones usually fail far below it.", "method": "r²SCAN, PBEsol and RPBE each relaxed the crystal and followed its own path, in VASP 6.6.1 (a patched build), in a cell of 4 atoms with 2,662 k-points and Methfessel–Paxton smearing of 0.2 eV. All values are from plane waves to 600 eV and the PAW datasets Al and Sc_sv_GW. Stresses were corrected for the basis's Pulay stress. An optimiser of ours relaxed whatever the load's symmetry leaves free, until what was left should change the stress by about 1% or 0.02 GPa, though a point, even the peak, can be some 6% high where the crystal is about to give way. The highest point was then nudged, within that symmetry, and relaxed again more tightly. A fall of under 2% or 0.12 GPa isn't counted as a peak. The peak is the highest calculated point, so its strain can be off by half a step, and its stress can be about 2% low. The runs had no spin, and at the highest stress a start from parallel moments found no lower state. r²SCAN's path was tested near its highest stress, and further back if it was unstable there. The test took the phonons by finite displacements (Phonopy), at the 8 wavevectors of a supercell of 32 atoms with 128 k-points, and long waves in every direction from the elastic constants under that stress. It misses instabilities at other wavevectors, and any that has healed by that strain. Wavevectors are in the conventional cell's reciprocal vectors. There is no spin–orbit coupling, zero-point motion or temperature.", "known_errors": "Values of this sort haven't been checked against measurements. In a sample of cases, a finer k-mesh with less smearing moved most peaks by under 1%, but several metals' by up to 7%. Where a curve pauses, the mesh can also decide whether that pause counts as the first peak, and so change the value severalfold. Single points in a second code, our DFT code, on the same structures gave most peak stresses within 2%, and all over 1 GPa within 6%. A metal's first slope is less certain than its peak. ", "peak_stress_GPa": {"r2SCAN": 20.4, "PBEsol": 20.6, "RPBE": 18.0}, "agreement": "The methods span 2.6 GPa, or 13% of their mean size.", "strain_at_the_peak_percent": {"r2SCAN": 20.0, "PBEsol": 30.0, "RPBE": 30.0}, "how_the_path_ends": {"r2SCAN, PBEsol and RPBE": "The stress passes through a smooth peak."}, "earlier_instability": "In r²SCAN the path becomes unstable at about 17.0% strain and 20.0 GPa, which is 98% of its highest stress, by a soft phonon at q = (0.5, 0.5, 0.5). Beyond that the crystal would leave this path. It may fail there, or turn into a less symmetric form that carries more, which wasn't followed.", "unstrained_crystal": {"space_group": "Pm-3m (221)", "conventional_cell_to_which_the_indices_refer": {"r2SCAN": {"a_ang": 4.03}, "PBEsol": {"a_ang": 4.019}, "RPBE": {"a_ang": 4.075}}, "structure_r2SCAN": {"cell_ang": [[2.85, 1.645, 2.327], [-2.85, 1.645, 2.327], [0.0, -3.29, 2.327]], "atoms_ang": ["Al -1.425 -0.823 2.327", "Al 1.425 -0.823 2.327", "Al 0.000 1.645 2.327", "Sc 0.000 0.000 0.000"]}}, "path_r2SCAN": {"columns": ["strain_percent", "stress_GPa", "enthalpy_meV_per_atom", "volume_change_percent", "strain_along_x_percent", "strain_along_y_percent", "the_Al–Al_bond_that_stretches_most_ang"], "rows": ["0.0 | 0.0 | 0.0 | 0.0 | 0.0 | 0.0 | 2.85", "1.0 | 2.22 | 1.1 | 0.7 | -0.1 | -0.1 | 2.867", "2.5 | 5.21 | 6.8 | 1.7 | -0.4 | -0.4 | 2.894", "5.0 | 9.47 | 25.6 | 3.5 | -0.7 | -0.7 | 2.939", "7.5 | 12.9 | 53.8 | 5.4 | -1.0 | -1.0 | 2.985", "10.0 | 15.7 | 89.6 | 7.4 | -1.2 | -1.2 | 3.032", "12.5 | 18.0 | 131.7 | 9.6 | -1.3 | -1.3 | 3.08", "15.0 | 19.4 | 178.4 | 11.7 | -1.5 | -1.5 | 3.128", "17.5 | 20.1 | 227.4 | 13.8 | -1.6 | -1.6 | 3.177", "20.0 | 20.4 | 277.5 | 15.9 | -1.7 | -1.7 | 3.226", "22.5 | 20.3 | 327.7 | 18.0 | -1.8 | -1.8 | 3.276", "25.0 | 20.3 | 377.6 | 20.2 | -2.0 | -2.0 | 3.326", "27.5 | 20.2 | 427.3 | 22.5 | -2.0 | -2.0 | 3.376", "30.0 | 20.1 | 476.8 | 24.8 | -2.0 | -2.0 | 3.427", "32.5 | 19.8 | 525.7 | 27.1 | -2.1 | -2.1 | 3.478"]}, "tests_of_stability_r2SCAN": {"columns": ["strain_percent", "lowest_phonon", "stiffness_of_the_softest_long_wave_GPa"], "rows": ["10.0 | 3.71 THz at q = (0.5, 0.5, 0.5) | 41.1", "15.0 | 1.88 THz at q = (0.5, 0.5, 0.5) | 18.4", "17.5 | 0.89i THz at q = (0.5, 0.5, 0.5) | 8.2"]}, "path_PBEsol_strain_percent_and_stress_GPa": "0.0 0.0; 1.0 2.11; 2.5 4.97; 5.0 9.03; 7.5 12.3; 10.0 15.1; 12.5 17.3; 15.0 18.8; 17.5 19.6; 20.0 20.0; 22.5 20.2; 25.0 20.4; 27.5 20.6; 30.0 20.6; 32.5 20.6; 35.0 20.3; 37.5 20.0", "path_RPBE_strain_percent_and_stress_GPa": "0.0 0.0; 1.0 1.9; 2.5 4.46; 5.0 8.05; 7.5 10.9; 10.0 13.3; 12.5 15.2; 15.0 16.4; 17.5 17.0; 20.0 17.4; 22.5 17.6; 25.0 17.8; 27.5 18.0; 30.0 18.0; 32.5 17.9; 35.0 17.7; 37.5 17.4", "at_the_highest_stress_r2SCAN": {"space_group": "R-3m (166)", "stresses_xx_yy_zz_yz_xz_xy_GPa_tension_positive": [0.01, 0.01, 20.4, 0.0, 0.0, 0.0], "bonds_in_the_cell_with_their_lengths_unstrained_and_here_ang": ["6 Al–Al: 2.85 to 3.23", "6 Al–Sc: 2.85 to 3.23", "6 Al–Al: 2.85 to 2.80", "6 Al–Sc: 2.85 to 2.80"], "structure": {"cell_ang": [[2.8, 1.617, 2.792], [-2.8, 1.617, 2.792], [0.0, -3.233, 2.792]], "atoms_ang": ["Al -1.400 -0.808 2.792", "Al 1.400 -0.808 2.792", "Al 0.000 1.617 2.792", "Sc 0.000 0.000 0.000"]}}, "run_times": ["r²SCAN relaxation of the crystal, in VASP, 2 runs (4 atoms): 111 to 341 s each on 16 vCPUs (AMD EPYC, Intel Xeon).", "r²SCAN relaxations along the path, in VASP (4 atoms): 1,214 s on 16 vCPUs (AMD EPYC).", "r²SCAN single point at the peak, and a trial of moments, in VASP (4 atoms): 221 s on 16 vCPUs (AMD EPYC).", "r²SCAN phonons and stiffness of the unstrained crystal, in VASP (32 atoms): 1,133 s on 32 vCPUs (AMD EPYC).", "r²SCAN phonons and stiffness of the strained crystal, in VASP, 3 runs (32 atoms): 2,542 to 4,529 s each on 32 vCPUs (AMD EPYC, Intel Xeon).", "PBEsol relaxation of the crystal, in VASP (4 atoms): 46 s on 16 vCPUs (AMD EPYC).", "PBEsol relaxations along the path, in VASP (4 atoms): 460 s on 16 vCPUs (Intel Xeon).", "RPBE relaxation of the crystal, in VASP (4 atoms): 44 s on 16 vCPUs (AMD EPYC).", "RPBE relaxations along the path, in VASP (4 atoms): 583 s on 16 vCPUs (AMD EPYC)."]}